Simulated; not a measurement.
{"formula": "Cs2HgS2", "space_group": "Pbam", "property": "Bader charges", "method": {"name": "r²SCAN+rVV10, with Bader's analysis of the density", "program": "our DFT code", "known_error": "In our tests on over 100 crystals, our DFT code's and VASP's mean charges of an element differed by 0.01 e in the median, and by about 0.3 e at most, in perchlorates, where our DFT code's match a calculation with all the electrons."}, "notes": ["A Bader charge is not an oxidation state: in a salt it's usually smaller, and in an alloy it also counts how the atoms share the space.", "Our own script averages the atoms' charges, and gives any maximum of the density on a bond between two like atoms of a non-metal or metalloid to those atoms.", "The values leave out spin–orbit coupling.", "The remaining notes are on the crystal's structure and ground state.", "The gap in r²SCAN+rVV10 is typically 20 to 30% too narrow, by our tests."], "structure": {"cell": {"a": 7.926, "b": 10.108, "c": 4.529}, "sites": [["Cs", "4g", 0.1044, 0.3325, 0], ["Hg", "2b", 0, 0, 0.5], ["S", "4h", 0.2336, 0.5925, 0.5]], "relaxed_in": "r²SCAN+rVV10", "starting_structure": "a guess, made by putting other elements into another crystal's structure, and relaxing or resizing it with learned potentials"}, "values": {"mean_charges_e": {"Cs": 0.8, "Hg": 0.31, "S": -0.95}, "mean_basin_volumes_Å3": {"Cs": 37.7, "Hg": 35.5, "S": 35.3}}, "ground_state": {"method": "r²SCAN+rVV10", "program": "our DFT code", "energy_above_hull_meV_per_atom": 0, "magnetic_order": "none"}, "run_times": {"this_property": ["Our DFT code, r²SCAN+rVV10 single point with Bader charges (10 atoms, 108 k-points): 27 s on 4 vCPUs (Intel Xeon)."]}}